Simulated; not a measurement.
{"property": "local vibrational modes of a defect", "host": "zinc-blende CdTe", "formula": "CdTe", "defect": "As on a site of Te paired with Cl on a site of Te", "symbol": "As_Te–Cl_Te", "charge": "0", "space_group_of_the_host": "F-43m", "series": ["Local modes of Cl on a site of Te paired with another defect, in zinc-blende CdTe", "Local modes of As_Te–Cl_Te in zinc-blende CdTe, by charge", "Local modes of As_Te–Cl_Te(0) across hosts"], "method": "Every value is calculated by DFT, and not measured, in the plane-wave PAW program VASP 6.6.1, and is in the meta-GGA r²SCAN unless it's under another method's name. The cell has 64 sites, on the lattice of r²SCAN in our DFT code, with a shifted 2×2×2 k-mesh, a cutoff of 500 eV and the PAW files As_GW, Cd_GW, Cl_GW and Te_GW. Each run began with a rough one in PBEsol. The form and spin that it starts from were the lowest at this charge in HSE06, in a search of many sites, shapes and spins in our DFT code, on an earlier build, in which this charge is stable for some Fermi levels. That leaves out states whose carrier spreads into the host's bands. Such a search misses a lower form in about 4% of cases. r²SCAN relaxed that start, and moved the light atom (Cl#1) by ±0.02 Å along three axes. The other force constants began as the perfect supercell's in r²SCAN, with guessed springs for new bonds. Those that a local mode needs were then calculated, by further moves along it, until at least 95% of it lay along calculated moves. That analysis is by our own code. To compare methods, r²SCAN, the screened hybrid HSE06 and the GGAs PBEsol and RPBE were each set to relax the defect in a cell of 64 sites with one k-point, and to move one light atom there along its stiffest axis. All keep that one lattice. Each method's own would change its values. There is no dispersion term, spin–orbit coupling, temperature or zero-point expansion of the lattice.", "lab_check": "For modes of heavier atoms, r²SCAN passed a check against 45 measured lines in semiconductors, with none in an oxide. It found no mode for one. Its harmonic values of the rest were 2.0% off on average and 9% at worst, and its changes between defects in one host were 8% off, with the right sign in 269 of the 270 that were over 3%. HSE06 was about 2% off, and PBEsol and RPBE 3 to 4% too low. Over both H and heavier atoms, 45 isotope shifts were 4.6% off. Most of the measured lines were read in abstracts, reviews and tables, and no mode in a gap of the host's bands was among them.", "known_error": "No larger cell was tried in this host. In silicon, a cell of this size with this k-mesh mostly gave wavenumbers up to 3% lower than one of 216 sites, and another structure for H beside Pt or Ag. Harder PAW files at 950 eV changed 115 defects' modes by 0.5% on average and 7% at most. Moving every atom changed three defects' by at most 0.2%. A mode near a band's edge can count as local in one cell and not in another, and one can be missed if it's weakly localised, above all in a gap, or if it lies mostly on a displaced neighbour. Under 1,000 cm⁻¹ HSE06's values, which come from its forces, are now and then rough. ", "definitions": "A local mode here lies outside the perfect crystal's phonon bands (over 1% above their top, or in a gap and 2.5% clear of them), and has at least 30% of its kinetic energy on the light atoms and their neighbours. The defect's other atoms may have modes of their own, which are given apart, and only where they were calculated and lie over 2% above the bands. The point group is that of the atoms within about 3 Å of the defect, to 0.05 Å. Modes that it makes degenerate are given as one, at their mean, since the cell's shape and its k-points can split them, and can lower the point group too. Wavenumbers are harmonic unless they're called anharmonic, and are for each element's commonest isotope. Whether a mode shows in infrared absorption or Raman scattering isn't calculated. A light atom's force constants and own wavenumbers are with every other atom held, along its three principal axes, and aren't lines of a spectrum. Its quartiles are those of the wavenumbers among which its kinetic energy along that axis is shared once all atoms move. Inside the host's bands these are rough, since they rest mostly on the perfect crystal's force constants, and are no sharp lines. A small v is a vacancy.", "notes": ["In the search r²SCAN preferred a somewhat different structure, so in r²SCAN this one may be metastable."], "structure_in_r²SCAN": {"shape": "One Cl lies 0.31 Å from a 4-fold site of Te, with 3 Cd at 2.77 to 2.80 Å. One As lies on a 4-fold site of Te, with 4 Cd at 2.54 to 2.60 Å. Those two atoms are 4.94 Å apart.", "point_group": "Cs", "atoms_Å": {"Cl#1": "0.000 0.000 0.000", "Cd#2": "-1.792 1.492 1.492", "Cd#3": "1.507 -1.824 1.494", "Cd#4": "1.507 1.495 -1.824", "As#5": "-0.135 -3.494 -3.494"}, "largest_force_left_eV/Å": 0.007}, "electrons_in_r²SCAN": {"net_spin_μB": 0, "least_gap_within_one_spin_at_the_k_point_eV": 1.92, "energies_of_other_net_spins_above_it_unrelaxed_with_64_sites_and_one_k_point_eV": {"2 μB": 1.91}}, "top_of_the_host's_phonon_bands_in_r²SCAN": "158 cm⁻¹, from the force constants of a perfect cell of 216 sites. Those lack the long-range field of the longest longitudinal optical waves, which may lie higher, or in a gap. Without that field a gap among the optical bands can also close, and a mode in it then isn't listed.", "local_modes": "In r²SCAN none was found about Cl#1, whose motion is shared among the host's own modes, or only weakly localised.", "modes_above_the_bands_on_the_defect's_other_atoms": [{"r²SCAN_wavenumber_cm⁻¹": 226, "atom_with_the_largest_share": "As (69%), 4.9 Å from the nearest light atom, with Cd at 2.54 Å, Cd at 2.59 Å, Cd at 2.59 Å and Cd at 2.60 Å"}, {"r²SCAN_wavenumber_cm⁻¹": 213, "atom_with_the_largest_share": "As (72%), 4.9 Å from the nearest light atom, with Cd at 2.54 Å, Cd at 2.59 Å, Cd at 2.59 Å and Cd at 2.60 Å"}, {"r²SCAN_wavenumber_cm⁻¹": 200, "atom_with_the_largest_share": "As (66%), 4.9 Å from the nearest light atom, with Cd at 2.54 Å, Cd at 2.59 Å, Cd at 2.59 Å and Cd at 2.60 Å"}], "light_atoms_in_r²SCAN": [{"atom": "Cl#1", "neighbours_Å": {"Cd#2": 2.768, "Cd#3": 2.798, "Cd#4": 2.799}, "principal_axes": [{"axis": "0.79 -0.45 -0.41", "force_constant_eV/Å²": 2.12, "own_wavenumber_cm⁻¹": 128, "quartiles_cm⁻¹": [120, 120, 140]}, {"axis": "0.02 0.69 -0.72", "force_constant_eV/Å²": 1.94, "own_wavenumber_cm⁻¹": 123, "quartiles_cm⁻¹": [110, 120, 130]}, {"axis": "-0.61 -0.56 -0.56", "force_constant_eV/Å²": 1.01, "own_wavenumber_cm⁻¹": 89, "quartiles_cm⁻¹": [80, 90, 90]}]}], "own_wavenumber_of_Cl#1_along_its_stiffest_axis": {"by_method_with_64_sites_and_one_k_point_cm⁻¹": {"r²SCAN": 127, "HSE06": 120, "PBEsol": 121, "RPBE": 122}, "methods'_range_as_%_of_their_mean": 5.9}, "bonds_by_method_with_64_sites_and_one_k_point_Å": {"mean from Cl#1 to Cd#2, Cd#3 and Cd#4": {"r²SCAN": 2.787, "HSE06": 2.795, "PBEsol": 2.776, "RPBE": 2.817}}, "host_crystal": {"primitive_cell_Å": ["3.2787 -3.2787 0.0000", "-3.2787 0.0000 -3.2787", "3.2787 3.2787 0.0000"], "supercell_matrices": {"64 sites": [[-2, -4, -2], [-2, 0, 2], [-2, 0, -2]]}}, "run_times": ["r²SCAN relaxation, force constants and local modes, in VASP, in the small cell, on a 2×2×2 k-mesh (64 atoms): 5,418 s on 32 vCPUs (Intel Xeon).", "r²SCAN relaxation and displacements, in VASP, in the small cell (64 atoms): 1,245 s on 32 vCPUs (Intel Xeon).", "HSE06 relaxation and displacements, in VASP, in the small cell (64 atoms): 2,911 s on 32 vCPUs (AMD EPYC).", "PBEsol relaxation and displacements, in VASP, in the small cell (64 atoms): 352 s on 32 vCPUs (AMD EPYC).", "RPBE relaxation and displacements, in VASP, in the small cell (64 atoms): 368 s on 32 vCPUs (Intel Xeon).", "r²SCAN single point at another spin, in VASP, in the small cell (64 atoms): 109 s on 32 vCPUs (AMD EPYC)."]}